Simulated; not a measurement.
{"formula": "Fr4FeGa3S8", "space_group": "P1", "property": "Bader charges", "method": {"name": "r²SCAN+rVV10, with Bader's analysis of the density", "program": "our DFT code", "known_error": "In our tests on over 100 crystals, our DFT code's and VASP's mean charges of an element differed by 0.01 e in the median, and by about 0.3 e at most, in perchlorates, where our DFT code's match a calculation with all the electrons."}, "notes": ["A Bader charge is not an oxidation state: in a salt it's usually smaller, and in an alloy it also counts how the atoms share the space.", "Our own script averages the atoms' charges, and gives any maximum of the density on a bond between two like atoms of a non-metal or metalloid to those atoms.", "The values leave out spin–orbit coupling.", "The remaining notes are on the crystal's structure and ground state.", "Nearly all the compounds of Fr from which the hull is built are copies of like elements' compounds, so a missing competing phase is likelier than usual.", "Without a U, the gap in r²SCAN+rVV10 of a compound with moments on an open d shell can be several times too narrow.", "r²SCAN+rVV10 can choose the wrong magnetic order, or give one to a crystal that really has none."], "values": {"mean_charges_e": {"Fr": 0.84, "Fe": 1.22, "Ga": 1.28, "S": -1.05}, "mean_basin_volumes_Å3": {"Fr": 42.8, "Fe": 12.0, "Ga": 12.2, "S": 34.7}}, "structure": {"cell": {"a": 5.867, "b": 7.235, "c": 12.099, "alpha": 86.35, "beta": 82.72, "gamma": 78.46}, "sites": [["Fr", "1a", 0, 0, 0], ["Fr", "1a", 0.1465, 0.0599, 0.3545], ["Fr", "1a", 0.5002, 0.4992, 0.5], ["Fr", "1a", 0.6461, 0.5633, 0.8534], ["Fe", "1a", 0.3248, 0.5259, 0.1755], ["Ga", "1a", 0.3215, 0.0353, 0.6784], ["Ga", "1a", 0.8223, 0.5334, 0.1781], ["Ga", "1a", 0.8242, 0.0277, 0.6758], ["S", "1a", 0.0205, 0.2711, 0.6364], ["S", "1a", 0.0262, 0.5884, 0.3172], ["S", "1a", 0.1206, 0.4711, 0.0364], ["S", "1a", 0.1254, 0.7917, 0.7174], ["S", "1a", 0.5211, 0.7699, 0.1366], ["S", "1a", 0.5253, 0.0916, 0.817], ["S", "1a", 0.6204, 0.9713, 0.5372], ["S", "1a", 0.6261, 0.2897, 0.2175]], "relaxed_in": "r²SCAN+rVV10", "starting_structure": "a guess, made by putting other elements into another crystal's structure, with its cell estimated from like compounds, by learned potentials and a fit to DFT's volumes"}, "ground_state": {"method": "r²SCAN+rVV10", "program": "our DFT code", "energy_above_hull_meV_per_atom": 24, "magnetic_order": "antiferromagnetic"}, "run_times": {"this_property": ["Our DFT code, r²SCAN+rVV10 single point with Bader charges (32 atoms, 48 k-points, spin-polarised): 6.2 min on 16 vCPUs (Intel Xeon)."]}}